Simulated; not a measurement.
{"reaction": "MoO2F2 + Si2H6 → Mo(SiH3O)2F2", "what": "[3+2] addition in the gas: the Si–SiH3 bond of Si2H6 splits between two oxo ligands, which reduces the Mo.", "about": "One reaction of two uncharged molecules in the gas. The first is a precursor for atomic layer or chemical vapour deposition, a fragment of one or the product of its earlier exchanges, and the other a co-reactant, etchant, by-product or radical that it may meet. Such reactions run where doses overlap, and are only analogues of those on a surface. The reaction was listed by rule, so the same pair may react faster in another way, and its molecules may never have been made. Each is taken as a monomer, though some, such as BH3 and many of Al's, dimerise. Formulas show which atoms are joined, and no multiple bonds.", "method": {"program": "PySCF 2.15.1, in Gaussian basis sets with density fitting. Elements beyond Kr have scalar-relativistic core potentials, and lighter ones no relativity.", "search": "The learned potential OrbMol-v2 searched each molecule's shapes, conformers and spins. It sought the path from random guesses with the bonds half made, and by drawing the free molecules together, and followed each saddle down on both sides. Isomers of one complex are taken to interconvert freely.", "structures": "The lowest few forms of each molecule and the lowest path's saddles were relaxed in ωB97X-D3(BJ), in def2-TZVP with def2-SVP on C and H. So were that path's intermediates, and the reactants' complex and the deepest one where the potential binds them by over 34 kJ/mol, in one whole spin. That functional also gave the harmonic vibrations (by finite differences), the dipoles, the Mayer bond orders and the Hirshfeld charges, whose free atoms are spherical, spin-restricted Hartree–Fock ones.", "energies": "Single points on those structures in def2-TZVPD, with no counterpoise correction. ωB97M-V is the main method, and each molecule has the spin that is lowest in it. Open shells are unrestricted, and so is a singlet saddle, pair's complex or molecule with a partly filled d shell, where ωB97X-D3(BJ) finds that lower. Those states were tested for stability only in that functional, from which the others start. The d⁰ molecules of Cr, Ru and Os were tested too, unless a doubt says otherwise, but are taken as open shells only where all four functionals prefer that by 8 kJ/mol or more, since exact exchange favours it. Other singlet molecules are restricted and untested. r²SCAN has no exact exchange, and usually puts barriers too low. Spin–orbit coupling is left out, but for the levels of free O, OH and halogen atoms, which are from separate first-order PBE0 runs in our DFT code.", "CCSD(T)": "On restricted Hartree–Fock orbitals with a frozen core, in def2-TZVPP, plus MP2's change on going to def2-QZVPP. It isn't extrapolated to a complete basis. Transition metals' outer s and p shells, and the d shells of Ga to Br and In to I, are correlated in these valence bases with no counterpoise correction, which overbinds their saddles and complexes (by up to 26 kJ/mol, or 39%, in a few tests in MP2).", "thermal_terms": "Ideal gases at 1 bar, of rigid rotors with unscaled harmonic vibrations, each in one conformer. The entropy of modes under about 100 cm⁻¹ is damped by Grimme's formula. All the methods share these terms."}, "known_errors": ["Against measurements on small molecules, ωB97M-V missed three of our five marks. Its reaction enthalpies are off by 7 kJ/mol on average (8%) in 27 cases with no transition metal, which passed, and by 20 (24%) in 14 with one, which missed. Its 16 rates of abstraction are off threefold on average, which passed. Its 12 other rates are off twentyfold, and their changes between like cases by 106%, which missed. The worst are its only two of transition metals: Ti(NMe2)4 with NH3 is ten million times too slow, for no known reason, and Fe(CO)4 with H2, which changes spin, 20,000 times too fast. Its 20 activation energies are off by 7 kJ/mol (42%), which missed. In that order CCSD(T), which lacks that Ti case, is off by 6%, 16%, elevenfold, eightfold and 21%. Four more cases have no calculated rate. Nearly all the rates are of silanes and germanes, and none is of Mo, W, Ru, Rh or Ir, nor of an exchange between centres, a silylation, an addition to an oxo or a transfer of O.", "In 47 random cases with a rate, most of them small, a separate search from other random starts gave one over ten times higher in 1 (2%), by 300,000 times, and over ten times lower in 2.", "DFT refines only the potential's lowest saddle for a stage, unless that fails. "], "molecules": {"MoO2F2": {"spin": "singlet", "charges_e": ["Mo +1.10"], "dipole_D": 0.82, "symmetry_number": 2}, "Si2H6": {"spin": "singlet", "reacting_bonds": ["Si–Si 2.33 Å, order 0.95"], "charges_e": ["Si +0.20"], "dipole_D": 0.0, "symmetry_number": 6}, "Mo(SiH3O)2F2": {"spin": "triplet", "other_spins_over_it_kJ_mol": {"singlet": {"ωB97M-V": 35.3, "PW6B95-D3(BJ)": 37.1, "PBE0-D3(BJ)": 42.7, "r²SCAN-D4": 39.1}}, "reacting_bonds": ["Si–O 1.67 Å, order 1.00", "Si–O 1.66 Å, order 1.00"], "charges_e": ["Mo +0.95", "Si +0.39", "Si +0.39"], "dipole_D": 1.39, "symmetry_number": 1}}, "the_parted_bond_in_the_product": "Si–Si 5.18 Å, order 0.00", "reaction_enthalpy_at_298_K_kJ_mol": {"ωB97M-V": -154.7, "PW6B95-D3(BJ)": -130.5, "PBE0-D3(BJ)": -113.5, "r²SCAN-D4": -77.4, "CCSD(T)": -101.2, "range": "77.3 kJ/mol, 67% of their mean size", "signs": "agree"}, "of_which_zero_point_kJ_mol": 7.4, "reaction_entropy_at_298_K_J_mol_K": -120.4, "ωB97M-V_reaction_free_energy_at_1_bar_kJ_mol": {"100 °C": -108.1, "200 °C": -93.6, "300 °C": -78.8, "400 °C": -63.9}, "paths": [{"whole_spin": "singlet", "tries": 240, "path": "None was found, which doesn't show that the reaction is slow."}, {"whole_spin": "triplet", "tries": 240, "path": "None was found, which doesn't show that the reaction is slow."}], "run_times": ["search over shapes, conformers and spins, with the learned potential OrbMol-v2, 3 runs (5 to 13 atoms): 14 to 73 s each on 4 vCPUs (AMD EPYC, Intel Xeon).", "ωB97X-D3(BJ) relaxations and vibrations, and single points in four functionals, in PySCF (5 atoms): 117 s on 8 vCPUs (AMD EPYC).", "ωB97X-D3(BJ) relaxations and vibrations, and single points in four functionals, in PySCF (8 atoms): 60 s on 4 vCPUs (AMD EPYC).", "ωB97X-D3(BJ) relaxations and vibrations, and single points in four functionals, in PySCF (13 atoms): 3,088 s on 16 vCPUs (AMD EPYC).", "search for a reaction's path, with the learned potential OrbMol-v2, 4 runs (13 atoms): 289 to 668 s each on 16 vCPUs (AMD EPYC).", "CCSD(T) in a triple-zeta basis, and MP2 in that and a quadruple-zeta one, in PySCF (5 atoms): 209 s on 8 vCPUs (AMD EPYC).", "CCSD(T) in a triple-zeta basis, and MP2 in that and a quadruple-zeta one, in PySCF (8 atoms): 59 s on 4 vCPUs (AMD EPYC).", "CCSD(T) in a triple-zeta basis, and MP2 in that and a quadruple-zeta one, in PySCF (13 atoms): 8,124 s on 32 vCPUs (AMD EPYC)."]}